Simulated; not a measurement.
{"material": "P-4m2 AlInAs₂(100) [zincblende (110)] on C2/m MnPS₃(001)", "family": "junctions of semiconductors and insulators", "design": {"substrate": "MnPS3", "film": "AlInAs2", "fit": 1}, "method": "One abrupt interface between two stoichiometric slabs in vacuum, at 0 K, with the film strained to the substrate. Indices are on the axes of each space group's standard setting. Each crystal was relaxed beforehand in r²SCAN+rVV10 in VASP. The learned potential PET-MAD ranked its faces and endings, and with D3 chose the arrangement, and but for magnetic metals and some other magnets set the film's thinning and inner displacements and each slab's far face, which DFT holds as they are. r²SCAN+rVV10 in our DFT code (PAW, 480 eV, dipole correction) relaxed up to 6 Å on each side of the interface, and the same atoms of each slab alone, for up to three pairs of endings. The values are those of the pair with the highest work of separation less the cost of its two cuts, which is the potential's less what the bare slabs gain in DFT. Band edges are those of the unstrained bulk crystals in HSE06, plus any spin–orbit shift from r²SCAN in VASP, lined up by the atoms' potentials in each slab's middle, and followed to the interface along any field there.", "check_against_measurements": {"summary": "The valence offsets were compared with published measurements on 103 pairs, whatever face was measured, and the conduction offsets on 40, many of them derived from measured gaps. They were 0.91 and 0.93 eV off (root mean square). Half of the valence offsets were within 0.38 eV, but 19 missed by over 1 eV, and the worst by 3.9 eV. Sorted afterwards, those with a face that is said to be made neutral by a partly filled plane, or with a warning of a field, did no better than predicting no change, and those with a gap of over 6 eV were about 1.2 eV off. The work and the dipole are unchecked. About a fifth of the library was added after this comparison: most of its magnets, ordered alloys and semimetals, every crystal of over 24 atoms, and those with Pr, Nd or a noble gas.", "properties": {"valence offset": {"bar": "missed, with a mean error in a change of 0.92 eV, against a bar of 0.35 and 1.76 for predicting no change", "least_change_taken_as_resolved": "0.95 eV"}, "conduction offset": {"bar": "missed, with a mean error in a change of 0.70 eV, against a bar of 0.35 and 1.42 for predicting no change", "least_change_taken_as_resolved": "0.95 eV"}}}, "warnings": ["HSE06 can miss a magnet's gap by over 1 eV. It makes those of iron(III)'s and chromium(III)'s oxides too wide, and those of manganese(II)'s compounds too narrow.", "Under this face, AlInAs₂'s ordered cell has planes with unlike shares of In and Al, where a random alloy's are alike. So its bare levels and the values belong to this ordering and ending, and needn't be the alloy's.", "AlInAs₂ is a small ordered cell, which stands for a crystal whose mixed atoms are usually disordered. Its gap and band edges may differ from a random one's by a few tenths of an eV.", "Nothing tests how far the two crystals would react in time, or whether this interface could be grown. Other faces, endings or oxygen contents can give very different values."], "substrate": {"formula": "MnPS3", "space_group": "C2/m", "lattice_lengths_A": [6.027, 10.438, 6.794], "face": "(001)", "cells_in_the_ending": 1, "outer_planes_before_relaxing": "S₃, P at 0.5 Å, Mn₂ at 1.6 Å, P at 2.7 Å", "on_the_relaxed_bare_face": "each element's outermost atom lies at a depth of 0.0 Å for S, 0.5 Å for P and 1.6 Å for Mn", "space_group_note": "The group is that without the spins. The cell was relaxed in a magnetic order of lower symmetry.", "hse06_gap_eV": 2.99, "r2scan_rvv10_gap_without_spin_orbit_coupling_eV": 1.91, "spin_orbit_coupling_included": false, "bare_ionisation_energy_eV": 6.69, "bare_electron_affinity_eV": 3.7}, "film": {"formula": "AlInAs2", "space_group": "P-4m2", "lattice_lengths_A": [4.14, 4.14, 5.898], "face": "(100)", "cells_in_the_ending": 1, "outer_planes_before_relaxing": "InAs, AlAs at 2.1 Å", "on_the_relaxed_bare_face": "each element's outermost atom lies at a depth of 0.0 Å for As, 0.7 Å for In and 2.1 Å for Al", "note": "The lattice lengths are the unstrained crystal's, and the bare levels the strained film's.", "hse06_gap_eV": 1.4, "r2scan_rvv10_gap_without_spin_orbit_coupling_eV": 1.22, "spin_orbit_coupling_included": true, "bare_ionisation_energy_eV": 5.38, "bare_electron_affinity_eV": 3.98}, "fit": "5 cells of AlInAs₂(100) on 4 of MnPS₃(001), with [001] along [1-10], in 125.8 Å² and 240 atoms; the film is strained by +2.2% and +0.9% in the plane and −1.1% along its normal", "values": {"valence_offset_eV": 1.43, "conduction_offset_eV": -0.16, "work_of_separation_J_per_m2": 0.21, "shortest_distance_across_A": 3.58, "interface_dipole_eV": 0.12, "alignment": "straddling (type I), with the lower conduction edge in AlInAs₂ and the higher valence edge in AlInAs₂"}, "standard_errors": {"work_of_separation_J_per_m2": 0.01, "valence_offset_eV": 0.07, "conduction_offset_eV": 0.07, "interface_dipole_eV": 0.02, "shortest_distance_across_A": 0.01}, "definitions": {"valence_offset_eV": "The film's valence edge less the substrate's.", "conduction_offset_eV": "The film's conduction edge less the substrate's.", "work_of_separation_J_per_m2": "The energy to part the interface into two relaxed slabs, with the film still strained.", "shortest_distance_across_A": "The shortest distance between an atom of the substrate and one of the film.", "interface_dipole_eV": "How far joining raises the film's levels against the substrate's, from where a common vacuum level puts them.", "standard_errors": "Rough allowances for tied endings, a field in a slab, charge in r²SCAN's bands or a semimetal's gap on the k-mesh. They aren't statistical, and leave out the method's own error."}, "search": ["the learned potential PET-MAD, with D3's dispersion, relaxed 32 placings of 2 pairs of endings, and has a work of separation of 0.22 J/m² for this one", "MnPS₃ ends, before relaxing and in one cell of its face, in S₃, P at 0.5 Å, Mn₂ at 1.6 Å, P at 2.7 Å", "AlInAs₂ ends, before relaxing and in one cell of its face, in InAs, AlAs at 2.1 Å", "AlInAs₂'s indices are on its ordered cell's axes, and its (100) is the (110) face of its parent zincblende", "the potential has no spin, and was given Mg in place of Mn", "in the search, magnetic MnPS₃ kept its bulk's structure throughout"], "other_endings": ["in the same DFT with AlInAs₂ ending in AlAs, InAs at 2.1 Å, which ranks 0.02 J/m² behind: valence offset +1.28 eV, conduction offset −0.31 eV, dipole +0.09 eV and work of separation 0.19 J/m², with a bare ionisation energy of 5.49 eV for AlInAs₂ and As–S nearest across (its joined cell's furthest atom, of Al, moved 0.62 Å)", "another pair of endings ties with the first, in this ranking or in the potential's alone, so its values could have come first"], "bonding": "shortest distance across 3.58 Å (As–S, the film's atom first); contacts within 1.17 times their covalent radii and 0.7 Å of both atoms' shortest: none", "magnetism": ["bulk MnPS₃ is antiferromagnetic, with 4.4 µB on Mn, which came lowest from 10 collinear starts in VASP's r²SCAN before it was relaxed, though another nearly ties with it; longer and non-collinear orders weren't tried, and the real crystal's may differ", "in our DFT code's spheres, which differ from VASP's, its magnetic atoms nearest the interface have 4.3 µB on Mn, against 4.3 µB on Mn at the bare face; inside the slab they have 4.3 µB on Mn", "MnPS₃'s cells are counted as magnetic ones, and its slab's moments needn't cancel", "with spins started as in the bulk, the joined cell has 0.0 µB, and its parts 0.0"], "moments_of_the_structures_atoms_bohr_magnetons": [0.0, -0.0, -0.0, 0.0, 4.33, -4.33, -0.0, 0.0, 0.0, -0.0, -0.0, 0.0, -0.0, 0.0, 4.33, -4.33, -0.0, 0.0, 0.0, -0.0, 0.0, 0.0, -0.0, -0.0, 4.32, -4.32, -0.0, -0.0, -0.0, 0.0, 0.0, 0.0, -0.0, -0.0, 4.33, -4.33, -0.0, 0.0, 0.0, -0.0, -0.0, 0.0, -0.0, 0.0, 4.33, -4.33, 0.0, 0.0, 0.0, -0.0, -0.0, 0.0, 0.0, 0.0, 4.33, -4.33, 0.0, 0.0, -0.0, 0.0, 0.0, -0.0, -0.0, 0.0, 4.33, -4.33, -0.0, 0.0, 0.0, -0.0, -0.0, 0.0, 0.0, -0.0, 4.33, -4.33, -0.0, 0.0, 0.0, -0.0, -0.0, 0.0, 0.0, 0.0, 4.32, -4.32, 0.0, -0.0, -0.0, 0.0, 0.0, 0.0, 0.0, -0.0, 4.33, -4.33, -0.0, 0.0, 0.0, -0.0, -0.0, 0.0, -0.0, -0.0, 4.33, -4.33, 0.0, -0.0, 0.0, -0.0, 0.0, -0.0, -0.0, -0.0, 4.33, -4.33, -0.0, 0.0, -0.0, -0.0, -0.0, -0.0, -0.0, -0.0, -0.0, 0.0, 0.0, 0.0, -0.0, -0.0, -0.0, -0.0, -0.0, -0.0, -0.0, -0.0, -0.0, 0.0, 0.0, -0.0, 0.0, -0.0, 0.0, -0.0, -0.0, 0.0, 0.0, -0.0, -0.0, -0.0, 0.0, 0.0, 0.0, -0.0, -0.0, 0.0, 0.0, 0.0, 0.0, 0.0, 0.0, -0.0, 0.0, 0.0, 0.0, 0.0, -0.0, 0.0, -0.0, -0.0, -0.0, -0.0, -0.0, 0.0, -0.0, -0.0, -0.0, 0.0, 0.0, -0.0, -0.0, 0.0, 0.0, -0.0, -0.0, 0.0, -0.0, -0.0, -0.0, 0.0, 0.0, -0.0, -0.0, -0.0, 0.0, 0.0, -0.0, -0.0, 0.0, -0.0, -0.0, 0.0, -0.0, -0.0, -0.0, 0.0, -0.0, -0.0, -0.0, 0.0, 0.0, -0.0, -0.0, -0.0, 0.0, -0.0, 0.0, 0.0, -0.0, 0.0, -0.0, 0.0, 0.0, 0.0, 0.0, -0.0, 0.0, 0.0, 0.0, -0.0, 0.0, 0.0, 0.0, -0.0, -0.0, 0.0, 0.0, 0.0, -0.0, 0.0], "structure": {"cell_A": [[3.014, -5.219, 0.0], [18.082, 10.438, 0.0], [0.0, 0.0, 56.0]], "symbols": "S S S P Mn Mn P S S S S S S P Mn Mn P S S S S S S P Mn Mn P S S S S S S P Mn Mn P S S S S S S P Mn Mn P S S S S S S P Mn Mn P S S S S S S P Mn Mn P S S S S S S P Mn Mn P S S S S S S P Mn Mn P S S S S S S P Mn Mn P S S S S S S P Mn Mn P S S S S S S P Mn Mn P S S S Al As In As Al As In As Al As In As Al As In As Al As In As Al As In As Al As In As Al As In As Al As In As Al As In As Al As In As Al As In As Al As In As Al As In As Al As In As Al As In As Al As In As Al As In As Al As In As Al As In As Al As In As Al As In As Al As In As Al As In As Al As In As Al As In As Al As In As Al As In As Al As In As Al As In As", "substrate_atoms": 120, "positions_from_the_learned_potential_A": [[15.09, 3.52, 6.83], [12.07, 1.7, 6.83], [12.15, 5.22, 6.84], [14.11, 5.22, 7.35], [11.09, 3.48, 8.44], [14.11, 1.74, 8.44], [14.1, 5.22, 9.54], [10.04, 5.22, 10.05], [13.13, 6.92, 10.06], [13.13, 3.52, 10.06], [11.05, 3.52, 13.32], [14.06, 1.7, 13.32], [14.14, 5.22, 13.33], [10.07, 5.22, 13.84], [13.08, 3.48, 14.94], [13.08, 6.96, 14.94], [10.06, 5.22, 16.04], [12.03, 5.22, 16.55], [12.1, 1.7, 16.56], [15.12, 3.52, 16.56], [13.03, 3.52, 19.82], [13.03, 6.92, 19.82], [10.1, 5.22, 19.83], [12.06, 5.22, 20.34], [15.07, 3.48, 21.44], [12.05, 1.74, 21.44], [12.05, 5.22, 22.54], [14.01, 5.22, 23.05], [14.09, 1.7, 23.06], [11.08, 3.52, 23.06], [18.1, 8.74, 6.83], [15.09, 6.92, 6.83], [18.18, 5.22, 6.84], [20.14, 5.22, 7.35], [17.12, 3.48, 8.44], [17.12, 6.96, 8.44], [20.13, 5.22, 9.54], [16.07, 5.22, 10.05], [19.15, 6.92, 10.06], [16.14, 8.74, 10.06], [17.07, 3.52, 13.32], [17.07, 6.92, 13.32], [20.16, 5.22, 13.33], [16.1, 5.22, 13.84], [16.09, 8.69, 14.94], [19.11, 6.96, 14.94], [16.09, 5.22, 16.04], [18.05, 5.22, 16.55], [15.12, 6.92, 16.56], [18.13, 8.74, 16.56], [16.05, 8.74, 19.82], [19.06, 6.92, 19.82], [16.12, 5.22, 19.83], [18.08, 5.22, 20.34], [18.08, 8.69, 21.44], [15.07, 6.96, 21.44], [18.08, 5.22, 22.54], [20.04, 5.22, 23.05], [17.1, 6.92, 23.06], [17.1, 3.52, 23.06], [6.05, -1.7, 6.83], [3.03, -3.52, 6.83], [3.11, -0.0, 6.84], [5.07, -0.0, 7.35], [2.05, -1.74, 8.44], [5.07, -3.48, 8.44], [5.06, -0.0, 9.54], [1.0, -0.0, 10.05], [4.09, 1.7, 10.06], [4.09, -1.7, 10.06], [2.01, -1.7, 13.32], [5.02, -3.52, 13.32], [5.1, -0.0, 13.33], [1.03, 0.0, 13.84], [4.04, -1.74, 14.94], [4.04, 1.74, 14.94], [1.02, 0.0, 16.04], [2.98, -0.0, 16.55], [3.06, -3.52, 16.56], [6.07, -1.7, 16.56], [3.99, -1.7, 19.82], [3.99, 1.7, 19.82], [1.06, -0.0, 19.83], [3.02, -0.0, 20.34], [6.03, -1.74, 21.44], [3.01, -3.48, 21.44], [3.01, 0.0, 22.54], [4.97, 0.0, 23.05], [5.05, -3.52, 23.06], [2.03, -1.7, 23.06], [9.06, 3.52, 6.83], [6.05, 1.7, 6.83], [9.14, 0.0, 6.84], [11.1, 0.0, 7.35], [8.08, -1.74, 8.44], [8.08, 1.74, 8.44], [11.09, -0.0, 9.54], [7.02, 0.0, 10.05], [10.11, 1.7, 10.06], [7.1, 3.52, 10.06], [8.03, -1.7, 13.32], [8.03, 1.7, 13.32], [11.12, -0.0, 13.33], [7.06, -0.0, 13.84], [7.05, 3.48, 14.94], [10.07, 1.74, 14.94], [7.05, -0.0, 16.04], [9.01, -0.0, 16.55], [6.07, 1.7, 16.56], [9.09, 3.52, 16.56], [7.01, 3.52, 19.82], [10.02, 1.7, 19.82], [7.08, -0.0, 19.83], [9.04, 0.0, 20.34], [9.04, 3.48, 21.44], [6.03, 1.74, 21.44], [9.04, -0.0, 22.54], [11.0, 0.0, 23.05], [8.06, 1.7, 23.06], [8.06, -1.7, 23.06], [2.06, -1.82, 48.44], [18.87, 6.63, 49.17], [19.64, 5.33, 46.99], [1.16, -0.25, 46.82], [1.88, -1.49, 44.8], [18.84, 6.71, 44.85], [19.65, 5.3, 42.78], [1.17, -0.27, 42.78], [1.87, -1.48, 40.73], [18.82, 6.74, 40.73], [19.65, 5.3, 38.68], [1.17, -0.27, 38.68], [1.87, -1.48, 36.64], [18.82, 6.74, 36.64], [19.65, 5.3, 34.59], [1.17, -0.27, 34.59], [1.87, -1.48, 32.54], [18.82, 6.74, 32.54], [19.65, 5.31, 30.5], [1.18, -0.28, 30.5], [1.85, -1.45, 28.4], [18.82, 6.76, 28.42], [19.85, 4.97, 26.82], [1.26, -0.41, 26.28], [5.67, 0.26, 48.44], [4.41, -1.72, 49.17], [5.17, -3.03, 46.99], [4.77, 1.84, 46.82], [5.49, 0.59, 44.8], [4.37, -1.64, 44.85], [5.18, -3.05, 42.78], [4.79, 1.81, 42.78], [5.48, 0.61, 40.73], [4.35, -1.61, 40.73], [5.18, -3.05, 38.68], [4.79, 1.81, 38.68], [5.48, 0.61, 36.64], [4.35, -1.61, 36.64], [5.18, -3.05, 34.59], [4.79, 1.81, 34.59], [5.48, 0.61, 32.54], [4.35, -1.61, 32.54], [5.19, -3.04, 30.5], [4.8, 1.81, 30.5], [5.47, 0.63, 28.4], [4.34, -1.59, 28.43], [5.38, -3.37, 26.85], [4.88, 1.66, 26.27], [9.29, 2.35, 48.44], [8.02, 0.37, 49.17], [8.79, -0.94, 46.99], [8.39, 3.93, 46.82], [9.11, 2.68, 44.8], [7.99, 0.45, 44.85], [8.8, -0.96, 42.78], [8.4, 3.9, 42.78], [9.1, 2.69, 40.73], [7.97, 0.47, 40.73], [8.8, -0.96, 38.68], [8.4, 3.9, 38.68], [9.1, 2.69, 36.64], [7.97, 0.47, 36.64], [8.8, -0.96, 34.59], [8.4, 3.9, 34.59], [9.1, 2.69, 32.54], [7.97, 0.47, 32.54], [8.8, -0.95, 30.5], [8.41, 3.89, 30.5], [9.09, 2.71, 28.4], [7.96, 0.48, 28.43], [9.0, -1.31, 26.85], [8.5, 3.73, 26.26], [12.91, 4.44, 48.44], [11.64, 2.46, 49.17], [12.4, 1.15, 46.99], [12.01, 6.01, 46.82], [12.73, 4.77, 44.8], [11.6, 2.54, 44.85], [12.41, 1.13, 42.78], [12.02, 5.99, 42.78], [12.72, 4.78, 40.73], [11.59, 2.56, 40.73], [12.41, 1.13, 38.68], [12.02, 5.99, 38.68], [12.72, 4.78, 36.64], [11.59, 2.56, 36.64], [12.41, 1.13, 34.59], [12.02, 5.99, 34.59], [12.72, 4.78, 32.54], [11.59, 2.56, 32.54], [12.42, 1.13, 30.51], [12.03, 5.98, 30.5], [12.71, 4.79, 28.4], [11.58, 2.56, 28.43], [12.61, 0.77, 26.85], [12.11, 5.83, 26.28], [16.52, 6.53, 48.44], [15.26, 4.54, 49.17], [16.02, 3.24, 46.99], [15.62, 8.1, 46.82], [16.34, 6.86, 44.8], [15.22, 4.63, 44.85], [16.03, 3.21, 42.78], [15.64, 8.08, 42.78], [16.33, 6.87, 40.73], [15.2, 4.65, 40.73], [16.03, 3.21, 38.68], [15.64, 8.08, 38.68], [16.33, 6.87, 36.64], [15.2, 4.65, 36.64], [16.03, 3.21, 34.59], [15.64, 8.08, 34.59], [16.33, 6.87, 32.54], [15.2, 4.65, 32.54], [16.04, 3.22, 30.51], [15.65, 8.07, 30.5], [16.33, 6.9, 28.4], [15.2, 4.66, 28.42], [16.23, 2.87, 26.84], [15.72, 7.93, 26.26]], "relaxed_positions_A": [[15.09, 3.52, 6.83], [12.07, 1.7, 6.83], [12.15, 5.22, 6.84], [14.11, 5.22, 7.35], [11.09, 3.48, 8.44], [14.11, 1.74, 8.44], [14.1, 5.22, 9.54], [10.04, 5.22, 10.05], [13.13, 6.92, 10.06], [13.13, 3.52, 10.06], [11.05, 3.52, 13.32], [14.06, 1.7, 13.32], [14.14, 5.22, 13.33], [10.07, 5.22, 13.84], [13.08, 3.48, 14.94], [13.08, 6.96, 14.94], [10.06, 5.22, 16.04], [12.03, 5.22, 16.55], [12.1, 1.7, 16.56], [15.12, 3.52, 16.56], [13.03, 3.52, 19.81], [13.04, 6.92, 19.82], [10.09, 5.22, 19.83], [12.05, 5.22, 20.34], [15.06, 3.48, 21.42], [12.05, 1.75, 21.42], [12.06, 5.22, 22.55], [14.02, 5.22, 23.05], [14.07, 1.71, 23.03], [11.07, 3.52, 23.07], [18.1, 8.74, 6.83], [15.09, 6.92, 6.83], [18.18, 5.22, 6.84], [20.14, 5.22, 7.35], [17.12, 3.48, 8.44], [17.12, 6.96, 8.44], [20.13, 5.22, 9.54], [16.07, 5.22, 10.05], [19.15, 6.92, 10.06], [16.14, 8.74, 10.06], [17.07, 3.52, 13.32], [17.07, 6.92, 13.32], [20.16, 5.22, 13.33], [16.1, 5.22, 13.84], [16.09, 8.69, 14.94], [19.11, 6.96, 14.94], [16.09, 5.22, 16.04], [18.05, 5.22, 16.55], [15.12, 6.92, 16.56], [18.13, 8.74, 16.56], [16.05, 8.73, 19.82], [19.07, 6.92, 19.82], [16.13, 5.22, 19.83], [18.09, 5.22, 20.34], [18.08, 8.69, 21.44], [15.07, 6.96, 21.44], [18.08, 5.22, 22.54], [20.04, 5.22, 23.07], [17.11, 6.92, 23.06], [17.09, 3.52, 23.05], [6.05, -1.7, 6.83], [3.03, -3.52, 6.83], [3.11, 0.0, 6.84], [5.07, 0.0, 7.35], [2.05, -1.74, 8.44], [5.07, -3.48, 8.44], [5.06, 0.0, 9.54], [1.0, 0.0, 10.05], [4.09, 1.7, 10.06], [4.09, -1.7, 10.06], [2.01, -1.7, 13.32], [5.02, -3.52, 13.32], [5.1, 0.0, 13.33], [1.03, 0.0, 13.84], [4.04, -1.74, 14.94], [4.04, 1.74, 14.94], [1.02, 0.0, 16.04], [2.98, 0.0, 16.55], [3.06, -3.52, 16.56], [6.07, -1.7, 16.56], [4.0, -1.7, 19.81], [4.0, 1.7, 19.82], [1.04, -0.0, 19.83], [3.01, -0.0, 20.33], [6.03, -1.75, 21.43], [3.02, -3.48, 21.43], [3.02, -0.01, 22.53], [4.98, -0.02, 23.04], [5.05, -3.52, 23.05], [2.04, -1.72, 23.03], [9.06, 3.52, 6.83], [6.05, 1.7, 6.83], [9.14, 0.0, 6.84], [11.1, 0.0, 7.35], [8.08, -1.74, 8.44], [8.08, 1.74, 8.44], [11.09, 0.0, 9.54], [7.02, 0.0, 10.05], [10.11, 1.7, 10.06], [7.1, 3.52, 10.06], [8.03, -1.7, 13.32], [8.03, 1.7, 13.32], [11.12, 0.0, 13.33], [7.06, 0.0, 13.84], [7.05, 3.48, 14.94], [10.07, 1.74, 14.94], [7.05, 0.0, 16.04], [9.01, 0.0, 16.55], [6.07, 1.7, 16.56], [9.09, 3.52, 16.56], [7.01, 3.52, 19.82], [10.02, 1.71, 19.81], [7.08, 0.0, 19.83], [9.05, 0.01, 20.33], [9.04, 3.48, 21.44], [6.03, 1.74, 21.44], [9.04, 0.01, 22.52], [11.0, 0.02, 23.03], [8.05, 1.7, 23.06], [8.06, -1.69, 23.06], [2.06, -1.83, 48.45], [18.88, 6.63, 49.18], [19.64, 5.32, 46.99], [1.16, -0.25, 46.83], [1.88, -1.5, 44.8], [18.84, 6.71, 44.85], [19.65, 5.3, 42.78], [1.18, -0.28, 42.78], [1.87, -1.48, 40.73], [18.82, 6.73, 40.73], [19.65, 5.3, 38.69], [1.18, -0.28, 38.69], [1.87, -1.48, 36.64], [18.82, 6.73, 36.64], [19.65, 5.3, 34.59], [1.18, -0.28, 34.59], [1.87, -1.48, 32.55], [18.82, 6.73, 32.55], [19.65, 5.31, 30.5], [1.17, -0.28, 30.5], [1.85, -1.45, 28.41], [18.82, 6.75, 28.42], [19.85, 4.97, 26.84], [1.26, -0.41, 26.28], [5.68, 0.26, 48.45], [4.41, -1.72, 49.18], [5.18, -3.03, 46.99], [4.78, 1.84, 46.83], [5.5, 0.59, 44.8], [4.38, -1.64, 44.85], [5.19, -3.05, 42.78], [4.79, 1.81, 42.78], [5.49, 0.6, 40.73], [4.36, -1.62, 40.73], [5.19, -3.05, 38.69], [4.79, 1.81, 38.69], [5.49, 0.6, 36.64], [4.36, -1.62, 36.64], [5.19, -3.05, 34.59], [4.79, 1.81, 34.59], [5.49, 0.6, 32.55], [4.36, -1.62, 32.55], [5.19, -3.05, 30.51], [4.79, 1.81, 30.5], [5.47, 0.63, 28.41], [4.35, -1.6, 28.43], [5.39, -3.38, 26.86], [4.88, 1.66, 26.27], [9.29, 2.35, 48.45], [8.03, 0.37, 49.18], [8.79, -0.94, 46.99], [8.39, 3.92, 46.83], [9.11, 2.68, 44.8], [7.99, 0.45, 44.85], [8.8, -0.96, 42.78], [8.41, 3.9, 42.78], [9.1, 2.69, 40.73], [7.97, 0.47, 40.73], [8.8, -0.96, 38.69], [8.41, 3.9, 38.69], [9.1, 2.69, 36.64], [7.97, 0.47, 36.64], [8.8, -0.96, 34.59], [8.41, 3.9, 34.59], [9.1, 2.69, 32.55], [7.97, 0.47, 32.55], [8.8, -0.96, 30.51], [8.41, 3.89, 30.5], [9.09, 2.71, 28.41], [7.97, 0.48, 28.43], [9.01, -1.31, 26.86], [8.5, 3.73, 26.25], [12.91, 4.44, 48.45], [11.64, 2.45, 49.18], [12.41, 1.15, 46.99], [12.01, 6.01, 46.83], [12.73, 4.77, 44.8], [11.61, 2.54, 44.85], [12.42, 1.12, 42.78], [12.03, 5.99, 42.78], [12.72, 4.78, 40.73], [11.59, 2.56, 40.73], [12.42, 1.12, 38.69], [12.03, 5.99, 38.69], [12.72, 4.78, 36.64], [11.59, 2.56, 36.64], [12.42, 1.12, 34.59], [12.03, 5.99, 34.59], [12.72, 4.78, 32.55], [11.59, 2.56, 32.55], [12.42, 1.12, 30.51], [12.03, 5.98, 30.5], [12.71, 4.8, 28.41], [11.58, 2.56, 28.43], [12.61, 0.77, 26.86], [12.1, 5.83, 26.27], [16.53, 6.52, 48.45], [15.26, 4.54, 49.18], [16.03, 3.24, 46.99], [15.63, 8.1, 46.83], [16.35, 6.85, 44.8], [15.22, 4.62, 44.85], [16.04, 3.21, 42.78], [15.64, 8.07, 42.78], [16.34, 6.87, 40.73], [15.21, 4.65, 40.73], [16.04, 3.21, 38.69], [15.64, 8.07, 38.69], [16.34, 6.87, 36.64], [15.21, 4.65, 36.64], [16.04, 3.21, 34.59], [15.64, 8.07, 34.59], [16.34, 6.87, 32.55], [15.21, 4.65, 32.55], [16.04, 3.22, 30.5], [15.64, 8.07, 30.5], [16.32, 6.9, 28.4], [15.2, 4.66, 28.42], [16.23, 2.87, 26.85], [15.72, 7.93, 26.26]], "largest_force_eV_per_A": 0.065}, "run_times": ["structure search with the learned potential PET-MAD and D3 (240 atoms): 541 s on 16 vCPUs (AMD EPYC).", "r²SCAN+rVV10 potentials and edges of a bulk crystal in our DFT code, 2 runs (4 to 10 atoms): 4 to 22 s each on 16 vCPUs (AMD EPYC).", "HSE06 band edges of a bulk crystal in our DFT code, 2 runs (4 to 10 atoms): 7 to 52 s each on 16 vCPUs (AMD EPYC).", "r²SCAN+rVV10 relaxation of a slab in our DFT code, 2 runs (240 atoms): 2,669 to 3,056 s each on 60 vCPUs (Intel Xeon).", "r²SCAN+rVV10 single point of a slab in our DFT code, 2 runs (240 atoms): 1,073 to 1,427 s each on 60 vCPUs (Intel Xeon).", "r²SCAN+rVV10 relaxation of a slab in our DFT code, 3 runs (120 atoms): 166 to 438 s each on 16 vCPUs (AMD EPYC, Intel Xeon).", "r²SCAN+rVV10 single point of a slab in our DFT code, 3 runs (120 atoms): 107 to 190 s each on 16 vCPUs (AMD EPYC, Intel Xeon)."]}